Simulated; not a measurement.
{"material": "I-42d CuAlS₂(101) on I4mm BaSrTi₂O₆(100) [perovskite (110)]", "family": "junctions of semiconductors and insulators", "design": {"substrate": "BaSrTi2O6", "film": "CuAlS2", "fit": 1}, "method": "One abrupt interface between two stoichiometric slabs in vacuum, at 0 K, with the film strained to the substrate. Indices are on the axes of each space group's standard setting. Each crystal was relaxed beforehand in r²SCAN+rVV10 in VASP. The learned potential PET-MAD ranked its faces and endings, and with D3 chose the arrangement, and but for magnetic metals and some other magnets set the film's thinning and inner displacements and each slab's far face, which DFT holds as they are. r²SCAN+rVV10 in our DFT code (PAW, 480 eV, dipole correction) relaxed up to 6 Å on each side of the interface, and the same atoms of each slab alone, for up to three pairs of endings. The values are those of the pair with the highest work of separation less the cost of its two cuts, which is the potential's less what the bare slabs gain in DFT. Band edges are those of the unstrained bulk crystals in HSE06, plus any spin–orbit shift from r²SCAN in VASP, lined up by the atoms' potentials in each slab's middle, and followed to the interface along any field there.", "check_against_measurements": {"summary": "The valence offsets were compared with published measurements on 103 pairs, whatever face was measured, and the conduction offsets on 40, many of them derived from measured gaps. They were 0.91 and 0.93 eV off (root mean square). Half of the valence offsets were within 0.38 eV, but 19 missed by over 1 eV, and the worst by 3.9 eV. Sorted afterwards, those with a face that is said to be made neutral by a partly filled plane, or with a warning of a field, did no better than predicting no change, and those with a gap of over 6 eV were about 1.2 eV off. The work and the dipole are unchecked. About a fifth of the library was added after this comparison: most of its magnets, ordered alloys and semimetals, every crystal of over 24 atoms, and those with Pr, Nd or a noble gas.", "properties": {"valence offset": {"bar": "missed, with a mean error in a change of 0.92 eV, against a bar of 0.35 and 1.76 for predicting no change", "least_change_taken_as_resolved": "0.95 eV"}, "conduction offset": {"bar": "missed, with a mean error in a change of 0.70 eV, against a bar of 0.35 and 1.42 for predicting no change", "least_change_taken_as_resolved": "0.95 eV"}}}, "known_limit": "Our DFT code often warns that a k-mesh, which is shifted off Γ, lacks the crystal's symmetry. For 107 bulk crystals with that warning, the HSE06 gaps were within 0.1 eV of VASP's. Its effect on the slabs is untested.", "warnings": ["BaSrTi₂O₆ is a small ordered cell, which stands for a crystal whose mixed atoms are usually disordered. Its gap and band edges may differ from a random one's by a few tenths of an eV.", "Nothing tests how far the two crystals would react in time, or whether this interface could be grown. Other faces, endings or oxygen contents can give very different values."], "caution": "Some of these results are doubtful; see the notes after them.", "substrate": {"formula": "BaSrTi2O6", "space_group": "I4mm", "lattice_lengths_A": [5.577, 5.577, 7.928], "face": "(100)", "cells_in_the_ending": 1, "outer_planes_before_relaxing": "O₂, BaSrTi₂O₂ at 1.4 Å, O₄ at 2.8 Å (the cut goes through a plane of O₄, and leaves it partly filled, with O₂)", "on_the_relaxed_bare_face": "each element's outermost atom lies at a depth of 0.0 Å for O, 0.9 Å for Ba, 1.1 Å for Sr and 1.2 Å for Ti", "hse06_gap_eV": 3.31, "r2scan_rvv10_gap_without_spin_orbit_coupling_eV": 2.23, "spin_orbit_coupling_included": true, "bare_ionisation_energy_eV": 7.02, "bare_electron_affinity_eV": 3.72}, "film": {"formula": "CuAlS2", "space_group": "I-42d", "lattice_lengths_A": [5.277, 5.277, 10.446], "face": "(101)", "cells_in_the_ending": 1, "outer_planes_before_relaxing": "S, Al at 0.6 Å, S at 1.1 Å, Al at 1.7 Å", "on_the_relaxed_bare_face": "each element's outermost atom lies at a depth of 0.0 Å for S, 1.1 Å for Al and 2.9 Å for Cu", "note": "The lattice lengths are the unstrained crystal's, and the bare levels the strained film's.", "hse06_gap_eV": 3.14, "r2scan_rvv10_gap_without_spin_orbit_coupling_eV": 2.24, "spin_orbit_coupling_included": true, "bare_ionisation_energy_eV": 6.4, "bare_electron_affinity_eV": 3.26}, "fit": "3 cells of CuAlS₂(101) on 2 of BaSrTi₂O₆(100), with [1-3-1] along [011], in 88.4 Å² and 236 atoms; the film is strained by +0.1% and −4.7% in the plane and +2.0% along its normal", "values": {"valence_offset_eV": 2.38, "conduction_offset_eV": 2.21, "work_of_separation_J_per_m2": 1.46, "shortest_distance_across_A": 1.76, "interface_dipole_eV": 1.76, "alignment": "staggered (type II), with the lower conduction edge in BaSrTi₂O₆ and the higher valence edge in CuAlS₂"}, "standard_errors": {"valence_offset_eV": 0.2, "conduction_offset_eV": 0.2, "interface_dipole_eV": 0.2}, "definitions": {"valence_offset_eV": "The film's valence edge less the substrate's.", "conduction_offset_eV": "The film's conduction edge less the substrate's.", "work_of_separation_J_per_m2": "The energy to part the interface into two relaxed slabs, with the film still strained.", "shortest_distance_across_A": "The shortest distance between an atom of the substrate and one of the film.", "interface_dipole_eV": "How far joining raises the film's levels against the substrate's, from where a common vacuum level puts them.", "standard_errors": "Rough allowances for tied endings, a field in a slab, charge in r²SCAN's bands or a semimetal's gap on the k-mesh. They aren't statistical, and leave out the method's own error."}, "search": ["the learned potential PET-MAD, with D3's dispersion, relaxed 64 placings of 2 pairs of endings, and has a work of separation of 1.58 J/m² for this one", "BaSrTi₂O₆ ends, before relaxing and in one cell of its face, in O₂, BaSrTi₂O₂ at 1.4 Å, O₄ at 2.8 Å (the cut goes through a plane of O₄, and leaves it partly filled, with O₂)", "CuAlS₂ ends, before relaxing and in one cell of its face, in S, Al at 0.6 Å, S at 1.1 Å, Al at 1.7 Å", "BaSrTi₂O₆'s indices are on its ordered cell's axes, and its (100) is the (110) face of its parent perovskite"], "other_endings": ["in the same DFT with CuAlS₂ ending in Cu, S at 0.6 Å, Cu at 1.2 Å, S at 1.8 Å, which ranks 0.95 J/m² behind: valence offset +2.14 eV, conduction offset +1.97 eV, dipole +1.31 eV and work of separation 0.51 J/m², with a bare ionisation energy of 6.19 eV for CuAlS₂ and Cu–O nearest across (its joined cell's furthest atom, of Cu, moved 0.79 Å)"], "bonding": "shortest distance across 1.76 Å (Al–O, the film's atom first); contacts within 1.17 times their covalent radii and 0.7 Å of both atoms' shortest: Al–O 3.4 per nm² at 1.76–1.77 Å, S–Ti 2.3 per nm² at 2.69–2.75 Å, S–Sr 2.3 per nm² at 3.01–3.36 Å, S–Ba 4.5 per nm² at 3.05–3.54 Å", "structure": {"cell_A": [[5.577, 7.928, 0.0], [-5.577, 7.928, 0.0], [0.0, 0.0, 51.84]], "symbols": "O O Ba Sr Ti Ti O O O O O O Ba Sr Ti Ti O O O O O O Ba Sr Ti Ti O O O O O O Ba Sr Ti Ti O O O O O O Ba Sr Ti Ti O O O O O O Ba Sr Ti Ti O O O O O O Ba Sr Ti Ti O O O O O O Ba Sr Ti Ti O O O O O O Ba Sr Ti Ti O O O O O O Ba Sr Ti Ti O O O O O O Ba Sr Ti Ti O O O O O O Ba Sr Ti Ti O O O O O O Ba Sr Ti Ti O O O O O O Ba Sr Ti Ti O O O O Cu S Cu S Al S Al S Cu S Cu S Al S Al S Cu S Cu S Al S Al S Cu S Cu S Al S Al S Cu S Cu S Al S Al S Cu S Cu S Al S Al S Cu S Cu S Al S Al S Cu S Cu S Al S Al S Cu S Cu S Al S Al S Cu S Cu S Al S Al S Cu S Cu S Al S Al S Cu S Cu S Al S Al S", "substrate_atoms": 140, "positions_from_the_learned_potential_A": [[1.21, 2.05, 6.69], [-1.24, 13.71, 6.69], [-0.0, 7.88, 7.61], [-0.03, 3.92, 7.86], [3.04, 5.9, 7.85], [-3.07, 9.89, 7.85], [2.77, 7.87, 7.73], [-2.77, 11.82, 7.85], [4.06, 5.95, 9.34], [1.21, 5.86, 9.04], [-4.08, 9.79, 9.34], [-1.24, 9.83, 9.06], [-2.8, 11.86, 10.61], [2.8, 7.92, 10.6], [-0.06, 1.98, 10.57], [0.05, 5.98, 10.57], [-0.01, 3.87, 10.57], [0.02, 7.84, 10.58], [-4.18, 9.84, 11.97], [-1.4, 9.84, 11.97], [-1.39, 13.8, 11.98], [1.39, 5.87, 11.98], [-0.0, 7.89, 13.37], [0.0, 3.95, 13.37], [2.79, 5.95, 13.37], [-2.79, 9.91, 13.37], [2.79, 7.84, 13.37], [-2.79, 11.81, 13.37], [-1.39, 13.8, 14.76], [1.39, 5.87, 14.76], [-4.18, 9.84, 14.77], [-1.4, 9.84, 14.77], [-2.79, 11.86, 16.16], [2.79, 7.92, 16.16], [0.0, 1.98, 16.16], [0.0, 5.95, 16.16], [0.0, 3.88, 16.16], [-0.0, 7.84, 16.16], [-4.18, 9.84, 17.55], [-1.4, 9.84, 17.55], [-1.39, 13.8, 17.56], [1.39, 5.87, 17.56], [-0.0, 7.89, 18.95], [-0.0, 3.95, 18.95], [2.79, 5.95, 18.95], [-2.79, 9.91, 18.95], [2.79, 7.84, 18.95], [-2.79, 11.81, 18.95], [-1.4, 13.81, 20.4], [1.41, 5.88, 20.33], [-4.15, 9.81, 20.39], [-1.39, 9.82, 20.41], [-2.78, 11.86, 21.69], [2.79, 7.93, 21.68], [-0.03, 1.99, 21.74], [-0.05, 5.98, 21.76], [0.05, 3.86, 21.72], [0.04, 7.88, 21.8], [-4.18, 9.79, 23.2], [-1.25, 9.86, 23.32], [-1.24, 13.76, 23.32], [1.5, 5.92, 23.06], [0.08, 7.96, 24.8], [0.07, 3.99, 24.59], [2.73, 6.0, 24.33], [-2.85, 9.88, 24.41], [2.85, 7.88, 24.39], [-2.85, 11.75, 24.44], [1.67, 5.91, 25.88], [-3.56, 9.4, 26.08], [1.21, 9.98, 6.69], [-1.24, 5.78, 6.69], [-0.0, 15.81, 7.61], [-0.03, 11.84, 7.86], [-2.54, 5.9, 7.85], [2.51, 9.89, 7.85], [-2.81, 7.87, 7.73], [2.8, 11.82, 7.85], [-1.52, 5.95, 9.34], [1.21, 13.79, 9.04], [1.5, 9.79, 9.34], [-1.24, 1.91, 9.06], [2.77, 11.86, 10.61], [-2.78, 7.92, 10.6], [-0.06, 9.91, 10.57], [0.05, 13.91, 10.57], [-0.01, 11.8, 10.57], [0.02, 15.77, 10.58], [1.4, 9.84, 11.97], [4.18, 9.84, 11.97], [-1.39, 5.87, 11.98], [1.39, 13.8, 11.98], [-0.0, 15.82, 13.37], [-0.0, 11.88, 13.37], [-2.79, 5.95, 13.37], [2.79, 9.91, 13.37], [-2.79, 7.84, 13.37], [2.79, 11.81, 13.37], [-1.39, 5.87, 14.76], [1.39, 13.8, 14.76], [1.4, 9.84, 14.77], [4.18, 9.84, 14.77], [2.79, 11.86, 16.16], [-2.79, 7.92, 16.16], [0.0, 9.91, 16.16], [-0.0, 13.88, 16.16], [-0.0, 11.81, 16.16], [0.0, 15.77, 16.16], [1.4, 9.84, 17.55], [4.18, 9.84, 17.55], [-1.39, 5.87, 17.56], [1.39, 13.8, 17.56], [-0.0, 15.82, 18.95], [0.0, 11.88, 18.95], [-2.79, 5.95, 18.95], [2.79, 9.91, 18.95], [-2.79, 7.84, 18.95], [2.79, 11.81, 18.95], [-1.41, 5.91, 20.4], [1.36, 13.79, 20.28], [1.41, 9.84, 20.36], [4.18, 9.82, 20.39], [-2.75, 3.94, 21.71], [-2.8, 7.88, 21.74], [-0.01, 9.9, 21.72], [0.05, 13.89, 21.73], [0.0, 11.79, 21.73], [0.0, 15.76, 21.78], [1.52, 9.9, 23.09], [-1.26, 1.93, 23.24], [-1.12, 5.82, 23.25], [-4.03, 5.85, 22.92], [0.01, 15.8, 24.72], [-0.04, 11.87, 24.44], [-2.92, 5.91, 24.52], [2.76, 9.99, 24.42], [-2.68, 7.77, 24.27], [-2.45, 3.91, 24.53], [1.23, 13.65, 25.46], [1.35, 10.27, 25.71], [-3.52, 10.55, 44.52], [-2.25, 8.99, 45.15], [-1.04, 10.38, 43.9], [-4.59, 6.81, 43.53], [-2.78, 8.14, 43.17], [-1.14, 12.05, 42.43], [0.61, 2.75, 41.8], [-3.28, 9.33, 41.27], [-1.6, 10.74, 40.63], [0.09, 14.61, 40.03], [-3.79, 8.09, 39.45], [-2.12, 11.98, 38.79], [-0.44, 8.06, 38.24], [-4.33, 9.37, 37.64], [-2.65, 10.71, 37.01], [-0.97, 9.34, 36.46], [-4.88, 8.12, 35.83], [2.36, 4.04, 35.23], [-1.53, 8.09, 34.64], [0.15, 1.41, 33.99], [1.83, 2.78, 33.44], [-2.06, 9.37, 32.83], [-0.35, 10.69, 32.22], [-4.24, 6.71, 31.66], [-2.51, 8.04, 31.03], [-0.77, 12.05, 30.51], [0.84, 2.81, 29.83], [-2.96, 9.42, 29.3], [-1.22, 10.72, 28.75], [0.48, 14.89, 27.98], [-3.34, 8.28, 27.41], [-1.49, 12.12, 27.08], [2.06, 7.91, 44.52], [3.33, 6.35, 45.15], [4.54, 7.73, 43.9], [0.99, 4.16, 43.53], [2.8, 5.5, 43.17], [4.44, 9.4, 42.43], [0.61, 8.04, 41.8], [2.3, 6.69, 41.27], [3.98, 8.1, 40.63], [0.09, 4.04, 40.03], [1.78, 5.45, 39.45], [3.46, 9.34, 38.79], [-0.44, 13.35, 38.24], [1.25, 6.73, 37.64], [2.93, 8.06, 37.01], [4.61, 6.7, 36.46], [0.7, 5.47, 35.83], [2.36, 9.32, 35.23], [-1.53, 13.38, 34.64], [0.15, 6.69, 33.99], [1.83, 8.06, 33.44], [3.52, 6.73, 32.83], [5.21, 8.06, 32.19], [1.37, 4.08, 31.66], [3.05, 5.49, 30.96], [-0.88, 1.46, 30.46], [0.87, 7.93, 29.98], [2.62, 6.75, 29.12], [4.33, 8.14, 28.6], [0.41, 4.02, 27.97], [2.17, 5.29, 27.43], [3.97, 9.57, 26.89], [-3.52, 5.27, 44.52], [-2.25, 3.71, 45.15], [-1.04, 5.09, 43.9], [0.99, 9.45, 43.53], [2.8, 10.79, 43.17], [-1.14, 6.76, 42.43], [0.61, 13.32, 41.8], [2.3, 11.97, 41.27], [-1.6, 5.45, 40.63], [0.09, 9.32, 40.03], [1.78, 10.74, 39.45], [-2.12, 6.69, 38.79], [-0.44, 2.78, 38.24], [1.25, 12.01, 37.64], [-2.65, 5.42, 37.01], [-0.97, 4.06, 36.46], [0.7, 10.76, 35.83], [-3.22, 6.68, 35.23], [-1.53, 2.81, 34.64], [0.15, 11.98, 33.99], [-3.75, 5.42, 33.44], [-2.06, 4.09, 32.83], [-0.35, 5.39, 32.21], [1.35, 9.35, 31.68], [2.97, 10.82, 30.93], [-0.89, 6.57, 30.41], [0.9, 13.47, 29.72], [2.44, 11.94, 29.01], [-1.33, 5.28, 28.58], [0.27, 9.17, 28.2], [1.92, 10.39, 27.36], [-1.78, 6.65, 26.87]], "relaxed_positions_A": [[1.21, 2.05, 6.69], [-1.24, 13.71, 6.69], [-0.0, 7.88, 7.61], [-0.03, 3.92, 7.86], [3.04, 5.9, 7.85], [-3.07, 9.89, 7.85], [2.77, 7.87, 7.73], [-2.77, 11.82, 7.85], [4.06, 5.95, 9.34], [1.21, 5.86, 9.04], [-4.08, 9.79, 9.34], [-1.24, 9.83, 9.06], [-2.8, 11.86, 10.61], [2.8, 7.92, 10.6], [-0.06, 1.98, 10.57], [0.05, 5.98, 10.57], [-0.01, 3.87, 10.57], [0.02, 7.84, 10.58], [-4.18, 9.84, 11.97], [-1.4, 9.84, 11.97], [-1.39, 13.8, 11.98], [1.39, 5.87, 11.98], [0.0, 7.89, 13.37], [0.0, 3.95, 13.37], [2.79, 5.95, 13.37], [-2.79, 9.91, 13.37], [2.79, 7.84, 13.37], [-2.79, 11.81, 13.37], [-1.39, 13.8, 14.76], [1.39, 5.87, 14.76], [-4.18, 9.84, 14.77], [-1.4, 9.84, 14.77], [-2.79, 11.86, 16.16], [2.79, 7.92, 16.16], [0.0, 1.98, 16.16], [0.0, 5.95, 16.16], [0.0, 3.88, 16.16], [0.0, 7.84, 16.16], [-4.18, 9.84, 17.55], [-1.4, 9.84, 17.55], [-1.39, 13.8, 17.56], [1.39, 5.87, 17.56], [0.0, 7.89, 18.95], [0.0, 3.95, 18.95], [2.79, 5.95, 18.95], [-2.79, 9.91, 18.95], [2.79, 7.84, 18.95], [-2.79, 11.81, 18.95], [-1.4, 13.81, 20.38], [1.41, 5.88, 20.31], [-4.15, 9.81, 20.37], [-1.39, 9.82, 20.4], [-2.78, 11.86, 21.69], [2.79, 7.93, 21.69], [-0.03, 1.99, 21.74], [-0.05, 5.99, 21.76], [0.05, 3.86, 21.71], [0.04, 7.88, 21.78], [-4.19, 9.78, 23.18], [-1.25, 9.85, 23.31], [-1.23, 13.76, 23.31], [1.51, 5.92, 23.04], [0.08, 7.97, 24.84], [0.07, 3.98, 24.61], [2.72, 5.99, 24.33], [-2.85, 9.88, 24.41], [2.84, 7.86, 24.37], [-2.86, 11.75, 24.4], [1.66, 5.91, 25.87], [-3.59, 9.4, 26.06], [1.21, 9.98, 6.69], [-1.24, 5.78, 6.69], [-0.0, 15.81, 7.61], [-0.03, 11.84, 7.86], [-2.54, 5.9, 7.85], [2.51, 9.89, 7.85], [-2.81, 7.87, 7.73], [2.8, 11.82, 7.85], [-1.52, 5.95, 9.34], [1.21, 13.79, 9.04], [1.5, 9.79, 9.34], [-1.24, 1.91, 9.06], [2.77, 11.86, 10.61], [-2.78, 7.92, 10.6], [-0.06, 9.91, 10.57], [0.05, 13.91, 10.57], [-0.01, 11.8, 10.57], [0.02, 15.77, 10.58], [1.4, 9.84, 11.97], [4.18, 9.84, 11.97], [-1.39, 5.87, 11.98], [1.39, 13.8, 11.98], [0.0, 15.82, 13.37], [0.0, 11.88, 13.37], [-2.79, 5.95, 13.37], [2.79, 9.91, 13.37], [-2.79, 7.84, 13.37], [2.79, 11.81, 13.37], [-1.39, 5.87, 14.76], [1.39, 13.8, 14.76], [1.4, 9.84, 14.77], [4.18, 9.84, 14.77], [2.79, 11.86, 16.16], [-2.79, 7.92, 16.16], [0.0, 9.91, 16.16], [0.0, 13.88, 16.16], [0.0, 11.81, 16.16], [0.0, 15.77, 16.16], [1.4, 9.84, 17.55], [4.18, 9.84, 17.55], [-1.39, 5.87, 17.56], [1.39, 13.8, 17.56], [0.0, 15.82, 18.95], [0.0, 11.88, 18.95], [-2.79, 5.95, 18.95], [2.79, 9.91, 18.95], [-2.79, 7.84, 18.95], [2.79, 11.81, 18.95], [-1.41, 5.91, 20.39], [1.36, 13.78, 20.27], [1.41, 9.84, 20.35], [4.18, 9.83, 20.38], [-2.74, 3.94, 21.71], [-2.8, 7.89, 21.74], [-0.01, 9.9, 21.72], [0.05, 13.89, 21.73], [0.01, 11.79, 21.72], [0.0, 15.76, 21.76], [1.52, 9.9, 23.1], [-1.26, 1.93, 23.23], [-1.11, 5.83, 23.24], [-4.02, 5.86, 22.9], [0.01, 15.8, 24.71], [-0.04, 11.86, 24.43], [-2.91, 5.91, 24.52], [2.75, 9.99, 24.44], [-2.68, 7.78, 24.25], [-2.44, 3.91, 24.5], [1.22, 13.64, 25.43], [1.36, 10.3, 25.7], [-3.5, 10.55, 44.53], [-2.23, 9.0, 45.16], [-1.02, 10.38, 43.91], [-4.57, 6.81, 43.53], [-2.76, 8.15, 43.18], [-1.12, 12.05, 42.44], [0.62, 2.75, 41.81], [-3.26, 9.33, 41.28], [-1.58, 10.74, 40.63], [0.11, 14.61, 40.04], [-3.78, 8.1, 39.45], [-2.1, 11.98, 38.8], [-0.43, 8.07, 38.25], [-4.31, 9.37, 37.64], [-2.64, 10.71, 37.02], [-0.95, 9.35, 36.47], [-4.86, 8.12, 35.84], [2.38, 4.04, 35.23], [-1.51, 8.1, 34.65], [0.16, 1.41, 33.99], [1.84, 2.78, 33.44], [-2.04, 9.37, 32.84], [-0.34, 10.69, 32.23], [-4.24, 6.71, 31.65], [-2.5, 8.05, 31.04], [-0.77, 12.04, 30.5], [0.85, 2.8, 29.83], [-2.95, 9.42, 29.3], [-1.21, 10.72, 28.75], [0.48, 14.88, 27.95], [-3.36, 8.3, 27.41], [-1.53, 12.09, 27.04], [2.07, 7.91, 44.53], [3.34, 6.35, 45.16], [4.55, 7.74, 43.91], [1.01, 4.17, 43.53], [2.81, 5.5, 43.18], [4.46, 9.41, 42.44], [0.62, 8.04, 41.81], [2.32, 6.69, 41.28], [4.0, 8.1, 40.63], [0.11, 4.04, 40.04], [1.8, 5.46, 39.45], [3.47, 9.34, 38.8], [-0.43, 13.35, 38.25], [1.27, 6.73, 37.64], [2.94, 8.07, 37.02], [4.62, 6.71, 36.47], [0.71, 5.48, 35.84], [2.38, 9.33, 35.23], [-1.51, 13.38, 34.65], [0.16, 6.7, 33.99], [1.84, 8.07, 33.44], [3.53, 6.73, 32.84], [5.22, 8.06, 32.2], [1.38, 4.08, 31.66], [3.05, 5.49, 30.98], [-0.88, 1.45, 30.45], [0.87, 7.93, 29.97], [2.62, 6.75, 29.12], [4.34, 8.13, 28.62], [0.4, 4.02, 27.95], [2.16, 5.29, 27.44], [3.96, 9.56, 26.87], [-3.5, 5.27, 44.53], [-2.23, 3.71, 45.16], [-1.02, 5.1, 43.91], [1.01, 9.45, 43.53], [2.81, 10.79, 43.18], [-1.12, 6.76, 42.44], [0.62, 13.32, 41.81], [2.32, 11.98, 41.28], [-1.58, 5.46, 40.63], [0.11, 9.33, 40.04], [1.8, 10.74, 39.45], [-2.1, 6.7, 38.8], [-0.43, 2.78, 38.25], [1.27, 12.02, 37.64], [-2.64, 5.43, 37.02], [-0.95, 4.06, 36.47], [0.71, 10.76, 35.84], [-3.2, 6.68, 35.23], [-1.51, 2.81, 34.65], [0.16, 11.98, 33.99], [-3.74, 5.42, 33.44], [-2.04, 4.09, 32.84], [-0.34, 5.39, 32.22], [1.36, 9.35, 31.67], [2.98, 10.81, 30.94], [-0.89, 6.57, 30.4], [0.89, 13.46, 29.71], [2.45, 11.94, 29.01], [-1.32, 5.29, 28.58], [0.28, 9.17, 28.17], [1.93, 10.4, 27.37], [-1.8, 6.66, 26.86]], "largest_force_eV_per_A": 0.02}, "notes_on_the_results": {"warnings": ["BaSrTi₂O₆'s bare levels, and so the dipole, are those of its partly filled plane, and may be far from a real surface's. So may the line-up, where the crystals hardly bond.", "In r²SCAN's narrower gaps the two crystals' bands overlap, so charge that passes between them may make the offsets too small.", "The joined cell has rearranged, moving an atom of O in BaSrTi₂O₆ by 2.9 Å, and another search could end elsewhere."]}, "run_times": ["structure search with the learned potential PET-MAD and D3 (236 atoms): 928 s on 16 vCPUs (AMD EPYC).", "r²SCAN+rVV10 potentials and edges of a bulk crystal in our DFT code, 2 runs (8 to 10 atoms): 6 to 10 s each on 16 vCPUs (AMD EPYC).", "HSE06 band edges of a bulk crystal in our DFT code, 2 runs (8 to 10 atoms): 11 to 15 s each on 16 vCPUs (AMD EPYC).", "r²SCAN+rVV10 relaxation of a slab in our DFT code, 5 runs (96 to 236 atoms): 45 to 505 s each on 16 vCPUs (AMD EPYC).", "r²SCAN+rVV10 single point of a slab in our DFT code, 5 runs (96 to 236 atoms): 22 to 169 s each on 16 vCPUs (AMD EPYC)."]}